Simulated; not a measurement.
{"material": "Imma MgB₇(001) on R-3m SnSb₂Te₄(0001)", "family": "junctions of semiconductors and insulators", "design": {"substrate": "SnSb2Te4", "film": "MgB7", "fit": 1}, "method": "One abrupt interface between two stoichiometric slabs in vacuum, at 0 K, with the film strained to the substrate. Indices are on the axes of each space group's standard setting. Each crystal was relaxed beforehand in r²SCAN+rVV10 in VASP. The learned potential PET-MAD ranked its faces and endings, and with D3 chose the arrangement, and but for magnetic metals and some other magnets set the film's thinning and inner displacements and each slab's far face, which DFT holds as they are. r²SCAN+rVV10 in our DFT code (PAW, 480 eV, dipole correction) relaxed up to 6 Å on each side of the interface, and the same atoms of each slab alone, for up to three pairs of endings. The values are those of the pair with the highest work of separation less the cost of its two cuts, which is the potential's less what the bare slabs gain in DFT. Band edges are those of the unstrained bulk crystals in HSE06, plus any spin–orbit shift from r²SCAN in VASP, lined up by the atoms' potentials in each slab's middle, and followed to the interface along any field there.", "check_against_measurements": {"summary": "The valence offsets were compared with published measurements on 103 pairs, whatever face was measured, and the conduction offsets on 40, many of them derived from measured gaps. They were 0.91 and 0.93 eV off (root mean square). Half of the valence offsets were within 0.38 eV, but 19 missed by over 1 eV, and the worst by 3.9 eV. Sorted afterwards, those with a face that is said to be made neutral by a partly filled plane, or with a warning of a field, did no better than predicting no change, and those with a gap of over 6 eV were about 1.2 eV off. The work and the dipole are unchecked. About a fifth of the library was added after this comparison: most of its magnets, ordered alloys and semimetals, every crystal of over 24 atoms, and those with Pr, Nd or a noble gas.", "properties": {"valence offset": {"bar": "missed, with a mean error in a change of 0.92 eV, against a bar of 0.35 and 1.76 for predicting no change", "least_change_taken_as_resolved": "0.95 eV"}, "conduction offset": {"bar": "missed, with a mean error in a change of 0.70 eV, against a bar of 0.35 and 1.42 for predicting no change", "least_change_taken_as_resolved": "0.95 eV"}}}, "known_limit": "Our DFT code often warns that a k-mesh, which is shifted off Γ, lacks the crystal's symmetry. For 107 bulk crystals with that warning, the HSE06 gaps were within 0.1 eV of VASP's. Its effect on the slabs is untested.", "warnings": ["Spin–orbit coupling may close or invert SnSb₂Te₄'s gap, which these edges don't allow for, so they may be out by a few tenths of an eV.", "Only those faces of MgB₇ that have small cells were tried, so it may have one of lower energy.", "Nothing tests how far the two crystals would react in time, or whether this interface could be grown. Other faces, endings or oxygen contents can give very different values."], "caution": "Some of these results are doubtful; see the notes after them.", "substrate": {"formula": "SnSb2Te4", "space_group": "R-3m", "lattice_lengths_A": [4.333, 4.333, 42.31], "face": "(0001)", "cells_in_the_ending": 1, "outer_planes_before_relaxing": "Te, Sb at 1.7 Å", "on_the_relaxed_bare_face": "each element's outermost atom lies at a depth of 0.0 Å for Te, 1.7 Å for Sb and 5.5 Å for Sn", "hse06_gap_eV": 0.22, "r2scan_rvv10_gap_without_spin_orbit_coupling_eV": 0.43, "spin_orbit_coupling_included": true, "bare_ionisation_energy_eV": 4.77, "bare_electron_affinity_eV": 4.55}, "film": {"formula": "MgB7", "space_group": "Imma", "lattice_lengths_A": [5.954, 10.416, 8.092], "face": "(001)", "cells_in_the_ending": 1, "outer_planes_before_relaxing": "Mg, B₆ at 0.7 Å, MgB₂ at 1.0 Å, B₆ at 1.7 Å (the cut goes through a plane of Mg₂, and leaves it partly filled, with Mg)", "on_the_relaxed_bare_face": "each element's outermost atom lies at a depth of 0.0 Å for Mg and 0.9 Å for B", "note": "The lattice lengths are the unstrained crystal's, and the bare levels the strained film's.", "hse06_gap_eV": 2.15, "r2scan_rvv10_gap_without_spin_orbit_coupling_eV": 1.67, "spin_orbit_coupling_included": false, "bare_ionisation_energy_eV": 4.89, "bare_electron_affinity_eV": 2.74}, "fit": "2 cells of MgB₇(001) on 7 of SnSb₂Te₄(0001), with [110] along [41-50], in 113.8 Å² and 354 atoms; the film is strained by −3.7% and −4.7% in the plane and +1.5% along its normal", "values": {"valence_offset_eV": -0.51, "conduction_offset_eV": 1.42, "work_of_separation_J_per_m2": 1.76, "shortest_distance_across_A": 2.24, "interface_dipole_eV": -0.4, "alignment": "straddling (type I), with the lower conduction edge in SnSb₂Te₄ and the higher valence edge in SnSb₂Te₄"}, "standard_errors": {}, "definitions": {"valence_offset_eV": "The film's valence edge less the substrate's.", "conduction_offset_eV": "The film's conduction edge less the substrate's.", "work_of_separation_J_per_m2": "The energy to part the interface into two relaxed slabs, with the film still strained.", "shortest_distance_across_A": "The shortest distance between an atom of the substrate and one of the film.", "interface_dipole_eV": "How far joining raises the film's levels against the substrate's, from where a common vacuum level puts them."}, "search": ["the learned potential PET-MAD, with D3's dispersion, relaxed 32 placings, and has a work of separation of 1.79 J/m² for this one", "SnSb₂Te₄ ends, before relaxing and in one cell of its face, in Te, Sb at 1.7 Å", "MgB₇ ends, before relaxing and in one cell of its face, in Mg, B₆ at 0.7 Å, MgB₂ at 1.0 Å, B₆ at 1.7 Å (the cut goes through a plane of Mg₂, and leaves it partly filled, with Mg)"], "other_endings": [], "bonding": "shortest distance across 2.24 Å (B–Te, the film's atom first); contacts within 1.17 times their covalent radii and 0.7 Å of both atoms' shortest: B–Te 10.5 per nm² at 2.24–2.43 Å, Mg–Te 6.2 per nm² at 2.73–3.06 Å, Mg–Sb 0.9 per nm² at 2.95 Å", "structure": {"cell_A": [[-2.166, 11.257, 0.0], [-8.666, -7.505, 0.0], [0.0, 0.0, 57.6]], "symbols": "Te Sb Te Sn Te Sb Te Te Sb Te Sn Te Sb Te Te Sb Te Sn Te Sb Te Te Sb Te Sn Te Sb Te Te Sb Te Sn Te Sb Te Te Sb Te Sn Te Sb Te Te Sb Te Sn Te Sb Te Te Sb Te Sn Te Sb Te Te Sb Te Sn Te Sb Te Te Sb Te Sn Te Sb Te Te Sb Te Sn Te Sb Te Te Sb Te Sn Te Sb Te Te Sb Te Sn Te Sb Te Te Sb Te Sn Te Sb Te Mg B B B B B B Mg B B B B B B B B B B B B B B B B Mg B B B B B B Mg Mg B B B B B B Mg B B B B B B B B B B B B B B B B Mg B B B B B B Mg Mg B B B B B B Mg B B B B B B B B B B B B B B B B Mg B B B B B B Mg Mg B B B B B B Mg B B B B B B B B B B B B B B B B Mg B B B B B B Mg Mg B B B B B B Mg B B B B B B B B B B B B B B B B Mg B B B B B B Mg Mg B B B B B B Mg B B B B B B B B B B B B B B B B Mg B B B B B B Mg Mg B B B B B B Mg B B B B B B B B B B B B B B B B Mg B B B B B B Mg Mg B B B B B B Mg B B B B B B B B B B B B B B B B Mg B B B B B B Mg", "substrate_atoms": 98, "positions_from_the_learned_potential_A": [[-4.33, -2.5, 6.67], [-6.5, -3.75, 8.33], [-6.5, -1.25, 10.32], [-4.33, -2.5, 12.19], [-6.5, -3.75, 14.07], [-6.5, -1.25, 16.04], [-4.33, -2.5, 17.7], [-6.5, -3.75, 20.78], [-6.5, -1.25, 22.44], [-4.33, -2.5, 24.41], [-6.5, -3.75, 26.29], [-6.48, -1.11, 28.54], [-5.01, -3.03, 30.08], [-5.59, -0.71, 33.41], [-6.5, 1.25, 6.67], [-8.66, 0.01, 8.33], [-8.67, 2.5, 10.32], [-6.5, 1.25, 12.19], [-8.67, 0.0, 14.07], [-8.67, 2.5, 16.04], [-6.5, 1.25, 17.7], [-8.67, 0.0, 20.78], [-8.67, 2.5, 22.44], [-6.5, 1.25, 24.41], [-8.67, -0.0, 26.29], [-8.69, 2.55, 27.96], [-7.82, 1.93, 31.19], [-5.61, 3.48, 33.57], [-2.16, 1.25, 6.67], [-4.33, 0.01, 8.33], [-4.33, 2.5, 10.32], [-2.17, 1.25, 12.19], [-4.33, 0.0, 14.07], [-4.33, 2.5, 16.04], [-2.17, 1.25, 17.7], [-4.33, 0.0, 20.78], [-4.33, 2.5, 22.44], [-2.17, 1.25, 24.41], [-4.33, -0.0, 26.29], [-4.37, 2.45, 28.35], [-2.49, 2.23, 30.69], [-1.35, 3.28, 33.44], [-4.33, 5.01, 6.67], [-6.5, 3.76, 8.33], [-6.5, 6.26, 10.32], [-4.33, 5.0, 12.19], [-6.5, 3.75, 14.07], [-6.5, 6.25, 16.04], [-4.33, 5.0, 17.7], [-6.5, 3.75, 20.78], [-6.5, 6.25, 22.44], [-4.33, 5.0, 24.41], [-6.5, 3.75, 26.29], [-6.56, 6.26, 28.16], [-3.85, 4.65, 30.09], [-3.88, 7.53, 33.58], [-8.66, 5.01, 6.67], [-8.66, -7.5, 8.33], [-8.67, -5.0, 10.32], [-8.67, 5.0, 12.19], [-10.83, 3.75, 14.07], [-8.67, -5.0, 16.04], [-8.67, 5.0, 17.7], [-10.83, 3.75, 20.78], [-8.67, -5.0, 22.44], [-8.67, 5.0, 24.41], [0.0, 0.0, 26.29], [-8.58, -5.02, 28.08], [-9.65, 4.2, 31.14], [-5.96, -4.84, 33.57], [-8.66, -2.5, 6.67], [-2.16, 3.76, 8.33], [-2.17, 6.26, 10.32], [-8.67, -2.5, 12.19], [-2.17, 3.75, 14.07], [-2.17, 6.25, 16.04], [-8.67, -2.5, 17.7], [-2.17, 3.75, 20.78], [-2.17, 6.25, 22.44], [-8.67, -2.5, 24.41], [-2.17, 3.75, 26.29], [-2.15, 6.15, 28.26], [-7.89, -3.04, 30.13], [-9.11, 0.36, 33.09], [-2.16, 8.76, 6.67], [-4.33, 7.51, 8.33], [-2.17, -1.25, 10.32], [-2.17, 8.76, 12.19], [-4.33, 7.5, 14.07], [-2.17, -1.25, 16.04], [-2.17, 8.76, 17.7], [-4.33, 7.5, 20.78], [-2.17, -1.25, 22.44], [-2.17, 8.76, 24.41], [-4.33, 7.5, 26.29], [-2.16, -1.23, 28.01], [-1.81, 9.2, 29.95], [-0.73, -0.39, 33.04], [-8.84, -3.35, 50.93], [-9.04, -1.24, 50.15], [-6.78, -3.86, 50.15], [-5.01, 4.14, 49.94], [-6.48, -5.51, 49.95], [-6.3, 3.04, 49.95], [-5.21, -4.39, 49.94], [-8.98, 3.08, 49.93], [-5.24, -1.3, 49.58], [-1.96, 3.67, 49.58], [-1.48, 5.26, 49.2], [-5.7, -2.86, 49.21], [-7.9, -0.32, 49.2], [-7.93, -4.81, 49.2], [-6.3, 4.33, 48.8], [-7.37, 5.57, 48.8], [-8.45, -1.93, 48.62], [-7.38, -3.17, 48.62], [-4.6, 4.61, 48.34], [-9.06, 5.29, 48.34], [-6.82, 2.7, 48.34], [-4.68, -4.05, 48.35], [-5.32, 7.58, 47.77], [-4.01, 6.06, 47.77], [-1.44, 3.06, 47.43], [-1.1, 5.7, 47.44], [-6.07, -3.31, 47.44], [-8.4, -0.61, 47.44], [-7.44, -4.5, 47.44], [-5.72, 3.66, 47.27], [-7.95, 6.24, 47.26], [-5.76, 5.88, 46.69], [-7.91, 4.01, 46.68], [-5.76, 8.09, 46.08], [-3.57, 5.56, 46.07], [-8.21, -5.19, 45.96], [-7.62, 0.08, 45.96], [-5.26, -2.64, 45.96], [-1.9, 5.04, 45.96], [-7.92, -2.56, 45.72], [-6.17, 4.18, 45.59], [-7.5, 5.72, 45.59], [-6.86, 7.17, 45.01], [-6.81, 2.73, 45.01], [-9.03, 5.3, 45.01], [-4.64, 4.6, 45.01], [-5.21, -1.3, 44.79], [-6.29, -0.05, 44.8], [-5.21, 7.45, 44.47], [-4.13, 6.2, 44.47], [-7.89, -4.78, 44.26], [-7.94, -0.33, 44.26], [-5.72, -2.9, 44.26], [-1.45, 5.3, 44.26], [-8.59, -1.78, 43.67], [-7.24, -3.33, 43.67], [-6.84, 4.95, 43.54], [-4.37, -3.67, 43.31], [-7.13, 2.31, 43.31], [-7.32, -6.23, 43.31], [-4.18, 4.87, 43.31], [-4.65, -1.95, 43.18], [-2.52, 4.34, 43.18], [-9.0, -3.49, 42.58], [-6.83, -1.62, 42.58], [-9.01, -1.29, 41.98], [-6.82, -3.82, 41.97], [-4.97, 4.19, 41.85], [-6.54, -5.55, 41.85], [-6.34, 3.0, 41.85], [-5.16, -4.35, 41.85], [-9.0, 3.07, 41.62], [-5.08, -1.45, 41.48], [-6.42, 0.09, 41.48], [-1.44, 5.29, 40.9], [-5.73, -2.9, 40.9], [-7.95, -0.33, 40.9], [-7.89, -4.78, 40.9], [-6.3, 4.33, 40.69], [-7.38, 5.57, 40.69], [-8.46, -1.93, 40.36], [-7.38, -3.18, 40.36], [-4.64, 4.6, 40.15], [-9.03, 5.29, 40.15], [-6.8, 2.72, 40.15], [-6.87, 7.17, 40.15], [-5.34, 7.6, 39.57], [-4.0, 6.05, 39.57], [-5.74, -0.69, 39.41], [-1.13, 5.73, 39.19], [-6.04, -3.31, 39.23], [-8.41, -0.58, 39.2], [-7.43, -4.52, 39.23], [-5.74, 3.68, 39.11], [-7.94, 6.21, 39.11], [-5.76, 5.88, 38.49], [-7.93, 4.0, 38.47], [-5.78, 8.08, 37.89], [-3.59, 5.55, 37.89], [-8.22, -5.17, 37.79], [-7.61, 0.09, 37.73], [-5.26, -2.61, 37.79], [-1.93, 5.1, 37.71], [-7.95, -2.53, 37.78], [-6.15, 4.12, 37.46], [-7.55, 5.75, 37.46], [-4.81, -4.06, 36.88], [-6.73, 2.7, 36.82], [-6.88, -5.88, 36.82], [-4.63, 4.49, 36.88], [-0.89, 2.53, 36.67], [-6.22, -0.08, 36.68], [-5.35, 7.34, 36.31], [-4.26, 6.08, 36.31], [-7.92, -4.6, 36.15], [-7.85, -0.37, 36.01], [-5.83, -2.82, 36.13], [-1.48, 5.38, 35.94], [-8.51, -1.86, 35.61], [-7.43, -3.06, 35.69], [-6.71, 5.07, 35.53], [-4.63, -3.65, 35.21], [-6.84, 2.22, 35.14], [-7.36, -5.91, 35.14], [-4.21, 4.62, 35.21], [-4.72, -1.93, 35.04], [-2.52, 4.29, 35.04], [-7.84, -2.38, 33.36], [-4.51, 0.4, 50.93], [-4.71, 2.51, 50.15], [-2.45, -0.11, 50.15], [-9.34, 0.39, 49.94], [-2.15, -1.76, 49.95], [-1.96, 6.8, 49.95], [-0.88, -0.64, 49.94], [-4.65, 6.83, 49.93], [-0.91, 2.46, 49.58], [-6.29, -0.08, 49.58], [-5.82, 1.51, 49.2], [-1.37, 0.89, 49.21], [-3.57, 3.43, 49.2], [-3.6, -1.06, 49.2], [-1.96, 8.09, 48.8], [-3.04, 9.32, 48.8], [-4.11, 1.82, 48.62], [-3.05, 0.58, 48.62], [-8.94, 0.86, 48.34], [-4.73, 9.04, 48.34], [-2.48, 6.45, 48.34], [-0.35, -0.3, 48.35], [-9.66, 3.83, 47.77], [-8.34, 2.31, 47.77], [-5.77, -0.69, 47.43], [-5.43, 1.95, 47.44], [-1.73, 0.45, 47.44], [-4.06, 3.14, 47.44], [-3.1, -0.74, 47.44], [-10.05, -0.09, 47.27], [-3.62, 9.99, 47.26], [-10.09, 2.13, 46.69], [-3.58, 7.77, 46.68], [-10.09, 4.34, 46.08], [-7.91, 1.81, 46.07], [-3.88, -1.44, 45.96], [-3.29, 3.83, 45.96], [-0.93, 1.11, 45.96], [-6.24, 1.28, 45.96], [-3.58, 1.19, 45.72], [-1.83, 7.93, 45.59], [-3.17, 9.47, 45.59], [-2.53, 10.92, 45.01], [-2.48, 6.48, 45.01], [-4.7, 9.05, 45.01], [-8.97, 0.85, 45.01], [-0.88, 2.45, 44.79], [-1.96, 3.7, 44.8], [-9.54, 3.7, 44.47], [-8.46, 2.45, 44.47], [-3.56, -1.03, 44.26], [-3.61, 3.42, 44.26], [-1.39, 0.85, 44.26], [-5.78, 1.55, 44.26], [-4.26, 1.97, 43.67], [-2.91, 0.42, 43.67], [-2.5, 8.7, 43.54], [-0.04, 0.08, 43.31], [-2.8, 6.07, 43.31], [-2.99, -2.48, 43.31], [-8.51, 1.12, 43.31], [-8.99, -5.7, 43.18], [-6.85, 0.59, 43.18], [-4.67, 0.26, 42.58], [-2.5, 2.13, 42.58], [-4.68, 2.47, 41.98], [-2.49, -0.07, 41.97], [-9.3, 0.43, 41.85], [-2.2, -1.79, 41.85], [-2.01, 6.75, 41.85], [-0.82, -0.6, 41.85], [-4.67, 6.82, 41.62], [-0.75, 2.3, 41.48], [-2.09, 3.84, 41.48], [-5.78, 1.54, 40.9], [-1.39, 0.85, 40.9], [-3.62, 3.42, 40.9], [-3.55, -1.03, 40.9], [-1.96, 8.08, 40.69], [-3.04, 9.33, 40.69], [-4.12, 1.82, 40.36], [-3.05, 0.57, 40.36], [-8.98, 0.85, 40.15], [-4.69, 9.05, 40.15], [-2.47, 6.48, 40.15], [-2.53, 10.93, 40.15], [-9.67, 3.84, 39.57], [-8.33, 2.3, 39.57], [-1.43, 3.08, 39.41], [-5.46, 1.96, 39.23], [-1.7, 0.43, 39.2], [-4.06, 3.16, 39.23], [-3.07, -0.78, 39.19], [-10.07, -0.05, 39.06], [-3.58, 9.97, 39.05], [-10.08, 2.14, 38.42], [-3.57, 7.78, 38.45], [-10.09, 4.35, 37.82], [-7.89, 1.81, 37.82], [-3.82, -1.47, 37.71], [-3.26, 3.84, 37.79], [-0.93, 1.12, 37.72], [-6.22, 1.27, 37.79], [-3.57, 1.16, 37.75], [-1.84, 7.94, 37.26], [-3.16, 9.47, 37.26], [-0.35, -0.28, 36.69], [-2.56, 6.48, 36.74], [-4.71, 8.97, 36.74], [-8.91, 0.85, 36.7], [-5.15, -1.29, 36.64], [-1.95, 3.75, 36.63], [-9.48, 3.8, 36.13], [-8.36, 2.49, 36.13], [-3.48, -1.06, 35.93], [-3.56, 3.3, 36.11], [-1.41, 0.94, 35.98], [-5.61, 1.48, 36.14], [-4.02, 1.75, 35.66], [-2.98, 0.52, 35.56], [-2.15, 9.02, 35.21], [-8.67, -7.11, 35.02], [-3.05, 5.97, 35.1], [-3.13, -2.7, 35.1], [-8.21, 1.07, 35.03], [-9.05, -5.42, 35.1], [-6.58, 0.48, 35.09], [-3.53, 1.29, 33.28]], "relaxed_positions_A": [[-4.33, -2.5, 6.67], [-6.5, -3.75, 8.33], [-6.5, -1.25, 10.32], [-4.33, -2.5, 12.19], [-6.5, -3.75, 14.07], [-6.5, -1.25, 16.04], [-4.33, -2.5, 17.7], [-6.5, -3.75, 20.78], [-6.5, -1.25, 22.44], [-4.33, -2.5, 24.41], [-6.5, -3.75, 26.29], [-6.5, -1.15, 28.51], [-5.09, -3.06, 30.09], [-5.59, -0.69, 33.39], [-6.5, 1.25, 6.67], [-8.66, 0.01, 8.33], [-8.67, 2.5, 10.32], [-6.5, 1.25, 12.19], [-8.67, 0.0, 14.07], [-8.67, 2.5, 16.04], [-6.5, 1.25, 17.7], [-8.67, 0.0, 20.78], [-8.67, 2.5, 22.44], [-6.5, 1.25, 24.41], [-8.67, 0.0, 26.29], [-8.68, 2.52, 27.9], [-7.74, 1.93, 31.22], [-5.63, 3.55, 33.58], [-2.16, 1.25, 6.67], [-4.33, 0.01, 8.33], [-4.33, 2.5, 10.32], [-2.17, 1.25, 12.19], [-4.33, 0.0, 14.07], [-4.33, 2.5, 16.04], [-2.17, 1.25, 17.7], [-4.33, 0.0, 20.78], [-4.33, 2.5, 22.44], [-2.17, 1.25, 24.41], [-4.33, 0.0, 26.29], [-4.39, 2.47, 28.31], [-2.47, 2.28, 30.83], [-1.3, 3.32, 33.43], [-4.33, 5.01, 6.67], [-6.5, 3.76, 8.33], [-6.5, 6.26, 10.32], [-4.33, 5.0, 12.19], [-6.5, 3.75, 14.07], [-6.5, 6.25, 16.04], [-4.33, 5.0, 17.7], [-6.5, 3.75, 20.78], [-6.5, 6.25, 22.44], [-4.33, 5.0, 24.41], [-6.5, 3.75, 26.29], [-6.57, 6.24, 28.19], [-3.87, 4.64, 30.07], [-3.84, 7.57, 33.59], [-8.66, 5.01, 6.67], [-8.66, -7.5, 8.33], [-8.67, -5.0, 10.32], [-8.67, 5.0, 12.19], [-10.83, 3.75, 14.07], [-8.67, -5.0, 16.04], [-8.67, 5.0, 17.7], [-10.83, 3.75, 20.78], [-8.67, -5.0, 22.44], [-8.67, 5.0, 24.41], [0.0, 0.0, 26.29], [-8.61, -5.02, 28.05], [-9.55, 4.21, 31.17], [-5.91, -4.85, 33.57], [-8.66, -2.5, 6.67], [-2.16, 3.76, 8.33], [-2.17, 6.26, 10.32], [-8.67, -2.5, 12.19], [-2.17, 3.75, 14.07], [-2.17, 6.25, 16.04], [-8.67, -2.5, 17.7], [-2.17, 3.75, 20.78], [-2.17, 6.25, 22.44], [-8.67, -2.5, 24.41], [-2.17, 3.75, 26.29], [-2.16, 6.15, 28.25], [-8.01, -3.05, 30.03], [-9.14, 0.38, 33.08], [-2.16, 8.76, 6.67], [-4.33, 7.51, 8.33], [-2.17, -1.25, 10.32], [-2.17, 8.76, 12.19], [-4.33, 7.5, 14.07], [-2.17, -1.25, 16.04], [-2.17, 8.76, 17.7], [-4.33, 7.5, 20.78], [-2.17, -1.25, 22.44], [-2.17, 8.76, 24.41], [-4.33, 7.5, 26.29], [-2.16, -1.22, 28.0], [-1.7, 9.22, 30.02], [-0.68, -0.39, 33.01], [-8.84, -3.35, 50.95], [-9.04, -1.24, 50.16], [-6.79, -3.86, 50.16], [-5.01, 4.14, 49.96], [-6.48, -5.51, 49.97], [-6.3, 3.04, 49.97], [-5.22, -4.39, 49.96], [-8.98, 3.07, 49.95], [-5.25, -1.3, 49.6], [-1.96, 3.67, 49.6], [-1.49, 5.26, 49.22], [-5.71, -2.86, 49.22], [-7.9, -0.32, 49.22], [-7.94, -4.81, 49.22], [-6.3, 4.33, 48.82], [-7.37, 5.57, 48.82], [-8.45, -1.93, 48.64], [-7.38, -3.17, 48.63], [-4.61, 4.61, 48.36], [-9.06, 5.28, 48.36], [-6.82, 2.7, 48.35], [-4.68, -4.05, 48.36], [-5.33, 7.58, 47.79], [-4.01, 6.06, 47.78], [-1.44, 3.06, 47.44], [-1.1, 5.7, 47.46], [-6.07, -3.31, 47.46], [-8.4, -0.62, 47.46], [-7.44, -4.5, 47.46], [-5.72, 3.66, 47.28], [-7.96, 6.24, 47.28], [-5.76, 5.88, 46.7], [-7.92, 4.01, 46.7], [-5.76, 8.09, 46.09], [-3.58, 5.56, 46.09], [-8.22, -5.19, 45.98], [-7.62, 0.08, 45.97], [-5.27, -2.64, 45.97], [-1.91, 5.03, 45.98], [-7.92, -2.56, 45.74], [-6.17, 4.18, 45.61], [-7.51, 5.71, 45.61], [-6.86, 7.17, 45.03], [-6.81, 2.72, 45.02], [-9.04, 5.3, 45.02], [-4.64, 4.6, 45.02], [-5.22, -1.3, 44.81], [-6.3, -0.06, 44.81], [-5.21, 7.45, 44.48], [-4.13, 6.2, 44.49], [-7.9, -4.78, 44.27], [-7.95, -0.34, 44.27], [-5.72, -2.91, 44.28], [-1.45, 5.3, 44.28], [-8.59, -1.79, 43.69], [-7.25, -3.33, 43.69], [-6.84, 4.94, 43.55], [-4.37, -3.67, 43.32], [-7.14, 2.31, 43.33], [-7.33, -6.23, 43.32], [-4.18, 4.87, 43.32], [-4.66, -1.95, 43.2], [-2.52, 4.34, 43.2], [-9.0, -3.5, 42.6], [-6.84, -1.62, 42.6], [-9.02, -1.29, 41.99], [-6.82, -3.83, 41.99], [-4.97, 4.19, 41.86], [-6.54, -5.55, 41.87], [-6.35, 2.99, 41.87], [-5.16, -4.35, 41.87], [-9.0, 3.07, 41.63], [-5.09, -1.45, 41.5], [-6.42, 0.09, 41.5], [-1.45, 5.29, 40.92], [-5.73, -2.9, 40.92], [-7.95, -0.33, 40.92], [-7.89, -4.78, 40.92], [-6.3, 4.32, 40.7], [-7.38, 5.57, 40.7], [-8.46, -1.93, 40.38], [-7.38, -3.18, 40.38], [-4.65, 4.6, 40.17], [-9.03, 5.29, 40.17], [-6.8, 2.72, 40.17], [-6.87, 7.17, 40.17], [-5.34, 7.59, 39.58], [-4.0, 6.05, 39.58], [-5.75, -0.68, 39.42], [-1.14, 5.73, 39.21], [-6.05, -3.31, 39.25], [-8.42, -0.58, 39.22], [-7.43, -4.52, 39.25], [-5.75, 3.68, 39.13], [-7.94, 6.21, 39.13], [-5.75, 5.88, 38.48], [-7.93, 4.0, 38.47], [-5.78, 8.08, 37.9], [-3.59, 5.54, 37.9], [-8.23, -5.18, 37.79], [-7.61, 0.09, 37.74], [-5.27, -2.6, 37.8], [-1.93, 5.07, 37.73], [-7.95, -2.54, 37.82], [-6.13, 4.1, 37.48], [-7.57, 5.78, 37.48], [-4.81, -4.05, 36.9], [-6.74, 2.69, 36.82], [-6.88, -5.89, 36.83], [-4.62, 4.49, 36.89], [-0.89, 2.52, 36.67], [-6.22, -0.08, 36.68], [-5.35, 7.35, 36.32], [-4.25, 6.08, 36.32], [-7.92, -4.62, 36.14], [-7.86, -0.37, 36.01], [-5.84, -2.81, 36.13], [-1.48, 5.36, 35.95], [-8.51, -1.87, 35.67], [-7.44, -3.08, 35.75], [-6.76, 5.03, 35.58], [-4.61, -3.64, 35.23], [-6.87, 2.23, 35.15], [-7.35, -5.94, 35.15], [-4.21, 4.63, 35.22], [-4.72, -1.92, 35.05], [-2.52, 4.28, 35.05], [-7.82, -2.34, 33.49], [-4.51, 0.4, 50.95], [-4.71, 2.51, 50.16], [-2.45, -0.11, 50.16], [-9.35, 0.39, 49.96], [-2.15, -1.76, 49.97], [-1.97, 6.79, 49.97], [-0.88, -0.64, 49.96], [-4.65, 6.83, 49.95], [-0.91, 2.45, 49.6], [-6.3, -0.08, 49.6], [-5.82, 1.51, 49.22], [-1.37, 0.89, 49.22], [-3.57, 3.43, 49.22], [-3.6, -1.06, 49.22], [-1.97, 8.08, 48.82], [-3.04, 9.32, 48.82], [-4.12, 1.82, 48.64], [-3.05, 0.58, 48.63], [-8.94, 0.86, 48.36], [-4.73, 9.04, 48.36], [-2.49, 6.45, 48.35], [-0.35, -0.3, 48.36], [-9.66, 3.83, 47.79], [-8.34, 2.31, 47.78], [-5.77, -0.69, 47.44], [-5.44, 1.95, 47.46], [-1.74, 0.44, 47.46], [-4.07, 3.14, 47.46], [-3.11, -0.74, 47.46], [-10.05, -0.1, 47.28], [-3.62, 9.99, 47.28], [-10.09, 2.13, 46.7], [-3.58, 7.76, 46.7], [-10.1, 4.33, 46.09], [-7.91, 1.81, 46.09], [-3.88, -1.44, 45.98], [-3.29, 3.83, 45.97], [-0.93, 1.11, 45.97], [-6.24, 1.28, 45.98], [-3.59, 1.19, 45.74], [-1.84, 7.93, 45.61], [-3.17, 9.47, 45.61], [-2.53, 10.92, 45.03], [-2.48, 6.48, 45.02], [-4.7, 9.05, 45.02], [-8.97, 0.85, 45.02], [-0.88, 2.45, 44.81], [-1.96, 3.7, 44.81], [-9.54, 3.7, 44.48], [-8.46, 2.45, 44.49], [-3.56, -1.03, 44.27], [-3.61, 3.42, 44.27], [-1.39, 0.85, 44.28], [-5.79, 1.54, 44.28], [-4.26, 1.97, 43.69], [-2.92, 0.42, 43.69], [-2.51, 8.7, 43.55], [-0.04, 0.08, 43.32], [-2.8, 6.06, 43.33], [-2.99, -2.48, 43.32], [-8.51, 1.12, 43.32], [-8.99, -5.7, 43.2], [-6.85, 0.59, 43.2], [-4.67, 0.26, 42.6], [-2.5, 2.13, 42.6], [-4.68, 2.46, 41.99], [-2.49, -0.07, 41.99], [-9.3, 0.43, 41.86], [-2.21, -1.79, 41.87], [-2.01, 6.75, 41.87], [-0.83, -0.6, 41.87], [-4.67, 6.82, 41.63], [-0.75, 2.3, 41.5], [-2.09, 3.84, 41.5], [-5.78, 1.54, 40.92], [-1.4, 0.85, 40.92], [-3.62, 3.42, 40.92], [-3.56, -1.03, 40.92], [-1.97, 8.08, 40.7], [-3.05, 9.33, 40.7], [-4.13, 1.82, 40.38], [-3.05, 0.57, 40.38], [-8.98, 0.85, 40.17], [-4.7, 9.05, 40.17], [-2.47, 6.47, 40.17], [-2.54, 10.93, 40.17], [-9.68, 3.84, 39.58], [-8.33, 2.3, 39.58], [-1.43, 3.07, 39.42], [-5.46, 1.96, 39.24], [-1.7, 0.42, 39.21], [-4.07, 3.16, 39.25], [-3.08, -0.78, 39.21], [-10.08, -0.06, 39.08], [-3.58, 9.96, 39.08], [-10.08, 2.14, 38.44], [-3.59, 7.76, 38.44], [-10.09, 4.34, 37.83], [-7.9, 1.81, 37.83], [-3.84, -1.47, 37.73], [-3.26, 3.83, 37.79], [-0.93, 1.12, 37.73], [-6.23, 1.27, 37.79], [-3.58, 1.14, 37.78], [-1.83, 7.92, 37.31], [-3.17, 9.48, 37.31], [-0.36, -0.27, 36.72], [-2.55, 6.48, 36.76], [-4.71, 8.98, 36.76], [-8.92, 0.84, 36.73], [-5.16, -1.29, 36.64], [-1.94, 3.74, 36.64], [-9.48, 3.79, 36.14], [-8.37, 2.48, 36.14], [-3.5, -1.05, 35.94], [-3.56, 3.29, 36.12], [-1.41, 0.94, 35.97], [-5.63, 1.48, 36.12], [-4.03, 1.75, 35.72], [-2.98, 0.53, 35.61], [-2.16, 9.01, 35.29], [-8.67, -7.13, 35.04], [-3.04, 5.97, 35.11], [-3.13, -2.68, 35.12], [-8.24, 1.07, 35.05], [-9.03, -5.45, 35.1], [-6.61, 0.48, 35.09], [-3.55, 1.32, 33.4]], "largest_force_eV_per_A": 0.065}, "notes_on_the_results": {"warnings": ["Alone, the slab of MgB₇ has states deep in its gap, as a face that isn't fully reconstructed does. Its bare levels, the dipole and the work may therefore be far from a real surface's, and so may the line-up where the crystals hardly bond.", "The joined cell has next to no gap in r²SCAN, so the offsets depend on how the states there are filled.", "The joined cell has rearranged, moving an atom of Te in SnSb₂Te₄ by 2.2 Å and an atom of Mg in MgB₇ by 1.6 Å, and another search could end elsewhere.", "The crystals have begun to react or mix, and the values include that. These atoms have lost at least half of their shortest bonds to their own crystal, and are bonded to the other: 5 Te of SnSb₂Te₄ (from Sb to B) and 2 Mg of MgB₇ (from B to Te).", "Alone, the slab of MgB₇ has rearranged, moving an atom of Mg by 2.9 Å. Its bare levels are that slab's, and the work is measured against it."]}, "run_times": ["structure search with the learned potential PET-MAD and D3 (354 atoms): 1,251 s on 16 vCPUs (AMD EPYC).", "r²SCAN+rVV10 potentials and edges of a bulk crystal in our DFT code, 2 runs (7 to 32 atoms): 6 to 11 s each on 16 vCPUs (AMD EPYC, Intel Xeon).", "HSE06 band edges of a bulk crystal in our DFT code, 2 runs (7 to 32 atoms): 11 to 22 s each on 16 vCPUs (AMD EPYC, Intel Xeon).", "r²SCAN+rVV10 relaxation of a slab in our DFT code, 3 runs (98 to 354 atoms): 143 to 1,557 s each on 16 vCPUs (AMD EPYC, Intel Xeon).", "r²SCAN+rVV10 single point of a slab in our DFT code, 3 runs (98 to 354 atoms): 34 to 601 s each on 16 vCPUs (AMD EPYC, Intel Xeon)."]}